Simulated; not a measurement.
{"material": "R-3m KNdTe₂(10-11) on I-42m Cu₂CdGeTe₄(110)", "family": "junctions of semiconductors and insulators", "design": {"substrate": "Cu2CdGeTe4", "film": "KNdTe2", "fit": 1}, "method": "One abrupt interface between two stoichiometric slabs in vacuum, at 0 K, with the film strained to the substrate. Indices are on the axes of each space group's standard setting. Each crystal was relaxed beforehand in r²SCAN+rVV10 in VASP. The learned potential PET-MAD ranked its faces and endings, and with D3 chose the arrangement, and but for magnetic metals and some other magnets set the film's thinning and inner displacements and each slab's far face, which DFT holds as they are. r²SCAN+rVV10 in our DFT code (PAW, 480 eV, dipole correction) relaxed up to 6 Å on each side of the interface, and the same atoms of each slab alone, for up to three pairs of endings. The values are those of the pair with the highest work of separation less the cost of its two cuts, which is the potential's less what the bare slabs gain in DFT. Band edges are those of the unstrained bulk crystals in HSE06, plus any spin–orbit shift from r²SCAN in VASP, lined up by the atoms' potentials in each slab's middle, and followed to the interface along any field there.", "check_against_measurements": {"summary": "The valence offsets were compared with published measurements on 103 pairs, whatever face was measured, and the conduction offsets on 40, many of them derived from measured gaps. They were 0.91 and 0.93 eV off (root mean square). Half of the valence offsets were within 0.38 eV, but 19 missed by over 1 eV, and the worst by 3.9 eV. Sorted afterwards, those with a face that is said to be made neutral by a partly filled plane, or with a warning of a field, did no better than predicting no change, and those with a gap of over 6 eV were about 1.2 eV off. The work and the dipole are unchecked. About a fifth of the library was added after this comparison: most of its magnets, ordered alloys and semimetals, every crystal of over 24 atoms, and those with Pr, Nd or a noble gas.", "properties": {"valence offset": {"bar": "missed, with a mean error in a change of 0.92 eV, against a bar of 0.35 and 1.76 for predicting no change", "least_change_taken_as_resolved": "0.95 eV"}, "conduction offset": {"bar": "missed, with a mean error in a change of 0.70 eV, against a bar of 0.35 and 1.42 for predicting no change", "least_change_taken_as_resolved": "0.95 eV"}}}, "known_limit": "Our DFT code often warns that a k-mesh, which is shifted off Γ, lacks the crystal's symmetry. For 107 bulk crystals with that warning, the HSE06 gaps were within 0.1 eV of VASP's. Its effect on the slabs is untested.", "warnings": ["Spin–orbit coupling may close or invert Cu₂CdGeTe₄'s gap, which these edges don't allow for, so they may be out by a few tenths of an eV.", "The 4f electrons of Nd are held in the core, as for a trivalent atom, by pslibrary's PAW files with an added f projector that was set by agreement with VASP.", "In real KNdTe₂, 4f levels can lie inside this gap, which may then be narrower, and neither code has them.", "Nothing tests how far the two crystals would react in time, or whether this interface could be grown. Other faces, endings or oxygen contents can give very different values."], "caution": "Some of these results are doubtful; see the notes after them.", "substrate": {"formula": "Cu2CdGeTe4", "space_group": "I-42m", "lattice_lengths_A": [6.153, 6.153, 11.938], "face": "(110)", "cells_in_the_ending": 1, "outer_planes_before_relaxing": "CuTe, CdGeTe₂ at 2.2 Å (the cut goes through a plane of Cu₂Te₂, and leaves it partly filled, with CuTe)", "on_the_relaxed_bare_face": "each element's outermost atom lies at a depth of 0.0 Å for Te, 0.8 Å for Cu, 2.2 Å for Ge and 2.8 Å for Cd", "hse06_gap_eV": 0.53, "r2scan_rvv10_gap_without_spin_orbit_coupling_eV": 0.16, "spin_orbit_coupling_included": true, "bare_ionisation_energy_eV": 5.17, "bare_electron_affinity_eV": 4.65}, "film": {"formula": "KNdTe2", "space_group": "R-3m", "lattice_lengths_A": [4.596, 4.596, 24.346], "face": "(10-11)", "cells_in_the_ending": 2, "outer_planes_before_relaxing": "K, Te₂ at 0.9 Å, Nd₂ at 2.0 Å, Te₂ at 3.0 Å", "on_the_relaxed_bare_face": "each element's outermost atom lies at a depth of 0.0 Å for K, 0.8 Å for Te and 2.0 Å for Nd", "note": "The lattice lengths are the unstrained crystal's, and the bare levels the strained film's.", "hse06_gap_eV": 1.59, "r2scan_rvv10_gap_without_spin_orbit_coupling_eV": 1.52, "spin_orbit_coupling_included": true, "bare_ionisation_energy_eV": 4.44, "bare_electron_affinity_eV": 2.86}, "fit": "4 cells of KNdTe₂(10-11) on 3 of Cu₂CdGeTe₄(110), with [01-1-1] along [1-10], in 155.8 Å² and 240 atoms; the film is strained by +3.5% and −0.4% in the plane and −0.7% along its normal", "values": {"valence_offset_eV": -0.16, "conduction_offset_eV": 0.91, "work_of_separation_J_per_m2": 0.54, "shortest_distance_across_A": 2.49, "interface_dipole_eV": -0.89, "alignment": "straddling (type I), with the lower conduction edge in Cu₂CdGeTe₄ and the higher valence edge in Cu₂CdGeTe₄"}, "standard_errors": {}, "definitions": {"valence_offset_eV": "The film's valence edge less the substrate's.", "conduction_offset_eV": "The film's conduction edge less the substrate's.", "work_of_separation_J_per_m2": "The energy to part the interface into two relaxed slabs, with the film still strained.", "shortest_distance_across_A": "The shortest distance between an atom of the substrate and one of the film.", "interface_dipole_eV": "How far joining raises the film's levels against the substrate's, from where a common vacuum level puts them."}, "search": ["the learned potential PET-MAD, with D3's dispersion, relaxed 32 placings, and has a work of separation of 0.56 J/m² for this one", "Cu₂CdGeTe₄ ends, before relaxing and in one cell of its face, in CuTe, CdGeTe₂ at 2.2 Å (the cut goes through a plane of Cu₂Te₂, and leaves it partly filled, with CuTe)", "KNdTe₂(10-11) is made neutral by a partly filled outer plane, and ends, before relaxing and in 2 cells of its face, in K, Te₂ at 0.9 Å, Nd₂ at 2.0 Å, Te₂ at 3.0 Å", "the potential has no spin, and was given La in place of Nd"], "other_endings": [], "bonding": "shortest distance across 2.49 Å (Te–Cu, the film's atom first); contacts within 1.17 times their covalent radii and 0.7 Å of both atoms' shortest: Te–Cu 1.9 per nm² at 2.49–2.50 Å, Te–Cd 0.6 per nm² at 2.92 Å, Nd–Cu 0.6 per nm² at 3.09 Å, Nd–Te 1.9 per nm² at 3.23–3.64 Å, K–Te 2.6 per nm² at 3.49–3.90 Å, K–Cd 0.6 per nm² at 3.99 Å", "structure": {"cell_A": [[5.125, 7.032, 0.0], [-17.034, 7.032, 0.0], [0.0, 0.0, 64.0]], "symbols": "Cu Te Cd Ge Te Te Te Cu Cu Te Cd Ge Te Te Te Cu Cu Te Cd Ge Te Te Te Cu Cu Te Cd Ge Te Te Te Cu Cu Te Cd Ge Te Te Te Cu Cu Te Cd Ge Te Te Te Cu Cu Te Cd Ge Te Te Te Cu Cu Te Cd Ge Te Te Te Cu Cu Te Cd Ge Te Te Te Cu Cu Te Cd Ge Te Te Te Cu Cu Te Cd Ge Te Te Te Cu Cu Te Cd Ge Te Te Te Cu Cu Te Cd Ge Te Te Te Cu Cu Te Cd Ge Te Te Te Cu Cu Te Cd Ge Te Te Te Cu Cu Te Cd Ge Te Te Te Cu Cu Te Cd Ge Te Te Te Cu Cu Te Cd Ge Te Te Te Cu K Te Te Nd Nd Te Te K K Te Te Nd Nd Te Te K K Te Te Nd Nd Te Te K K Te Te Nd Nd Te Te K K Te Te Nd Nd Te Te K K Te Te Nd Nd Te Te K K Te Te Nd Nd Te Te K K Te Te Nd Nd Te Te K K Te Te Nd Nd Te Te K K Te Te Nd Nd Te Te K K Te Te Nd Nd Te Te K K Te Te Nd Nd Te Te K", "substrate_atoms": 144, "positions_from_the_learned_potential_A": [[-12.7, 7.64, 7.73], [-3.09, 8.11, 6.92], [-6.55, 10.47, 9.76], [5.1, 7.03, 9.08], [-7.11, 7.77, 9.35], [-9.28, 4.44, 8.88], [-3.51, 8.02, 11.22], [-10.92, 10.62, 11.23], [-13.22, 7.01, 11.44], [-8.44, 11.52, 11.51], [-11.91, 14.06, 13.54], [-7.08, 10.55, 13.54], [-9.67, 4.21, 13.54], [-6.96, 7.92, 13.54], [-8.41, 11.52, 15.59], [-13.34, 7.03, 15.72], [-10.78, 10.55, 15.72], [-3.59, 8.0, 15.84], [-7.08, 10.55, 17.89], [-11.91, 14.06, 17.89], [-7.11, 7.72, 17.89], [-9.53, 4.41, 17.89], [-3.59, 8.0, 19.94], [-10.78, 10.55, 20.07], [-13.34, 7.03, 20.07], [-8.41, 11.52, 20.19], [-11.91, 14.06, 22.24], [-7.08, 10.55, 22.24], [-9.67, 4.21, 22.24], [-6.96, 7.92, 22.24], [-8.41, 11.52, 24.29], [-13.34, 7.03, 24.42], [-10.78, 10.55, 24.42], [-3.59, 8.0, 24.54], [-7.08, 10.55, 26.59], [-11.91, 14.06, 26.59], [-7.11, 7.72, 26.59], [-9.53, 4.41, 26.59], [-3.6, 8.07, 28.66], [-10.53, 10.42, 28.58], [-13.52, 7.11, 28.92], [-8.28, 11.54, 28.87], [-9.0, 6.54, 30.08], [-7.18, 10.44, 30.99], [-9.69, 4.07, 31.28], [-6.83, 7.86, 31.16], [-8.58, 11.81, 32.77], [-2.94, 9.79, 32.9], [2.07, 7.64, 7.73], [-10.48, 8.11, 6.92], [-13.93, 10.47, 9.76], [-2.29, 7.03, 9.08], [-14.5, 7.77, 9.35], [-11.54, 11.47, 8.88], [-10.89, 8.02, 11.22], [-1.27, 3.59, 11.23], [1.56, 7.01, 11.44], [1.21, 4.49, 11.51], [-2.26, 7.03, 13.54], [-14.47, 10.55, 13.54], [-11.93, 11.24, 13.54], [-14.35, 7.92, 13.54], [1.23, 4.48, 15.59], [1.43, 7.03, 15.72], [-1.13, 3.52, 15.72], [-10.98, 8.0, 15.84], [-14.47, 10.55, 17.89], [-2.26, 7.03, 17.89], [-14.5, 7.72, 17.89], [-11.79, 11.44, 17.89], [-10.98, 8.0, 19.94], [-1.13, 3.52, 20.07], [1.43, 7.03, 20.07], [1.23, 4.48, 20.19], [-2.26, 7.03, 22.24], [-14.47, 10.55, 22.24], [-11.93, 11.24, 22.24], [-14.35, 7.92, 22.24], [1.23, 4.48, 24.29], [1.43, 7.03, 24.42], [-1.13, 3.52, 24.42], [-10.98, 8.0, 24.54], [-14.47, 10.55, 26.59], [-2.26, 7.03, 26.59], [-14.5, 7.72, 26.59], [-11.79, 11.44, 26.59], [-10.97, 7.91, 28.66], [-1.1, 3.51, 28.74], [1.32, 7.11, 28.88], [1.22, 4.54, 28.79], [-16.33, 6.9, 30.14], [-14.3, 10.64, 30.7], [-11.78, 11.25, 30.63], [-14.12, 8.07, 31.24], [1.77, 4.92, 32.69], [-10.9, 10.83, 32.92], [-5.31, 7.64, 7.73], [-0.83, 1.07, 6.92], [-4.29, 3.44, 9.76], [-9.67, 7.03, 9.08], [0.28, 7.77, 9.35], [-1.89, 4.44, 8.88], [-1.25, 0.99, 11.22], [-8.66, 3.59, 11.23], [-5.83, 7.01, 11.44], [-6.18, 4.49, 11.51], [-9.65, 7.03, 13.54], [-4.82, 3.52, 13.54], [-2.29, 4.21, 13.54], [0.42, 7.92, 13.54], [-6.15, 4.48, 15.59], [-5.95, 7.03, 15.72], [-3.39, 10.55, 15.72], [-1.33, 0.97, 15.84], [-4.82, 3.52, 17.89], [-9.65, 7.03, 17.89], [0.28, 7.72, 17.89], [-2.14, 4.41, 17.89], [-1.33, 0.97, 19.94], [-3.39, 10.55, 20.07], [-5.95, 7.03, 20.07], [-6.15, 4.48, 20.19], [-9.65, 7.03, 22.24], [-4.82, 3.52, 22.24], [-2.29, 4.21, 22.24], [0.42, 7.92, 22.24], [-6.15, 4.48, 24.29], [-5.95, 7.03, 24.42], [-3.39, 10.55, 24.42], [-1.33, 0.97, 24.54], [-4.82, 3.52, 26.59], [-9.65, 7.03, 26.59], [0.28, 7.72, 26.59], [-2.14, 4.41, 26.59], [-1.36, 0.97, 28.65], [-8.56, 3.67, 28.91], [-6.02, 7.11, 28.85], [-6.12, 4.52, 28.96], [-2.28, 7.22, 31.03], [-4.87, 3.55, 31.1], [-2.3, 4.33, 30.85], [0.49, 7.98, 31.15], [-5.99, 4.08, 33.39], [-0.76, 4.86, 32.73], [-1.19, 6.66, 57.08], [0.05, 3.61, 56.32], [-4.19, 5.29, 56.37], [-6.99, 4.66, 55.16], [-2.7, 2.85, 55.08], [-0.54, 8.77, 54.3], [3.76, 7.06, 54.24], [0.76, 5.46, 53.33], [-3.58, 7.24, 53.37], [-15.05, 9.23, 52.22], [-2.29, 3.98, 52.2], [-5.2, 2.9, 51.26], [-0.94, 1.14, 51.26], [1.3, 7.2, 50.25], [-2.96, 8.96, 50.25], [2.57, 3.91, 49.31], [-1.69, 5.67, 49.31], [-4.68, 4.13, 48.36], [-0.42, 2.37, 48.36], [-3.3, 1.4, 47.36], [-7.56, 3.16, 47.36], [3.19, 5.71, 46.35], [-1.06, 7.46, 46.35], [-4.05, 5.93, 45.4], [0.21, 4.17, 45.4], [-2.78, 2.63, 44.46], [-7.04, 4.39, 44.46], [3.72, 6.94, 43.45], [-0.54, 8.7, 43.45], [-3.43, 7.72, 42.45], [0.83, 5.97, 42.45], [-2.16, 4.43, 41.5], [-14.93, 9.7, 41.5], [-0.89, 1.14, 40.56], [-5.14, 2.89, 40.56], [-2.91, 8.96, 39.55], [1.35, 7.2, 39.55], [-1.5, 6.37, 38.43], [2.67, 4.33, 38.6], [-0.28, 2.7, 37.64], [-4.28, 4.78, 36.93], [-7.61, 3.34, 36.7], [1.98, 8.29, 36.42], [-0.97, 8.07, 35.22], [2.99, 5.28, 35.66], [-0.5, 4.94, 35.22], [-3.67, 7.48, 33.56], [-1.53, 1.78, 33.29], [-9.7, 10.18, 57.08], [-8.46, 7.13, 56.32], [-12.71, 8.81, 56.37], [-15.5, 8.17, 55.16], [-11.22, 6.37, 55.08], [-9.05, 12.28, 54.3], [-4.76, 10.57, 54.24], [-7.76, 8.97, 53.33], [-12.09, 10.76, 53.37], [-6.53, 5.71, 52.22], [-10.8, 7.49, 52.2], [-13.72, 6.42, 51.26], [-9.46, 4.66, 51.26], [-7.22, 10.72, 50.25], [-11.48, 12.48, 50.25], [-5.95, 7.42, 49.31], [-10.2, 9.18, 49.31], [-13.19, 7.64, 48.36], [-8.93, 5.89, 48.36], [-11.82, 4.92, 47.36], [-16.08, 6.68, 47.36], [-5.32, 9.22, 46.35], [-9.58, 10.98, 46.35], [-12.57, 9.44, 45.4], [-8.31, 7.69, 45.4], [-11.3, 6.15, 44.46], [-15.56, 7.91, 44.46], [-4.8, 10.45, 43.45], [-9.06, 12.21, 43.45], [-11.94, 11.24, 42.45], [-7.69, 9.48, 42.45], [-10.67, 7.95, 41.5], [-6.41, 6.19, 41.5], [-9.4, 4.65, 40.56], [-13.66, 6.41, 40.56], [-11.42, 12.47, 39.55], [-7.16, 10.71, 39.55], [-10.08, 9.69, 38.65], [-5.74, 7.95, 38.47], [-8.78, 6.47, 37.65], [-13.13, 8.08, 37.52], [-11.15, 13.55, 36.47], [-11.77, 4.96, 36.64], [-9.51, 10.79, 35.71], [-5.36, 9.28, 35.65], [-8.08, 8.15, 34.8], [-12.34, 9.8, 34.66], [-10.99, 6.83, 33.53]], "relaxed_positions_A": [[-12.7, 7.64, 7.73], [-3.09, 8.11, 6.92], [-6.55, 10.47, 9.76], [5.1, 7.03, 9.08], [-7.11, 7.77, 9.35], [-9.28, 4.44, 8.88], [-3.51, 8.02, 11.22], [-10.92, 10.62, 11.23], [-13.22, 7.01, 11.44], [-8.44, 11.52, 11.51], [-11.91, 14.06, 13.54], [-7.08, 10.55, 13.54], [-9.67, 4.21, 13.54], [-6.96, 7.92, 13.54], [-8.41, 11.52, 15.59], [-13.34, 7.03, 15.72], [-10.78, 10.55, 15.72], [-3.59, 8.0, 15.84], [-7.08, 10.55, 17.89], [-11.91, 14.06, 17.89], [-7.11, 7.72, 17.89], [-9.53, 4.41, 17.89], [-3.59, 8.0, 19.94], [-10.78, 10.55, 20.07], [-13.34, 7.03, 20.07], [-8.41, 11.52, 20.19], [-11.91, 14.06, 22.24], [-7.08, 10.55, 22.24], [-9.67, 4.21, 22.24], [-6.96, 7.92, 22.24], [-8.41, 11.52, 24.29], [-13.34, 7.03, 24.42], [-10.78, 10.55, 24.42], [-3.59, 8.0, 24.54], [-7.08, 10.55, 26.59], [-11.91, 14.06, 26.59], [-7.11, 7.72, 26.59], [-9.53, 4.41, 26.59], [-3.58, 8.05, 28.7], [-10.54, 10.45, 28.61], [-13.46, 7.11, 28.89], [-8.27, 11.56, 28.86], [-9.02, 6.52, 30.12], [-7.19, 10.45, 31.0], [-9.7, 4.04, 31.28], [-6.83, 7.85, 31.13], [-8.56, 11.83, 32.78], [-2.99, 9.75, 32.92], [2.07, 7.64, 7.73], [-10.48, 8.11, 6.92], [-13.93, 10.47, 9.76], [-2.29, 7.03, 9.08], [-14.5, 7.77, 9.35], [-11.54, 11.47, 8.88], [-10.89, 8.02, 11.22], [-1.27, 3.59, 11.23], [1.56, 7.01, 11.44], [1.21, 4.49, 11.51], [-2.26, 7.03, 13.54], [-14.47, 10.55, 13.54], [-11.93, 11.24, 13.54], [-14.35, 7.92, 13.54], [1.23, 4.48, 15.59], [1.43, 7.03, 15.72], [-1.13, 3.52, 15.72], [-10.98, 8.0, 15.84], [-14.47, 10.55, 17.89], [-2.26, 7.03, 17.89], [-14.5, 7.72, 17.89], [-11.79, 11.44, 17.89], [-10.98, 8.0, 19.94], [-1.13, 3.52, 20.07], [1.43, 7.03, 20.07], [1.23, 4.48, 20.19], [-2.26, 7.03, 22.24], [-14.47, 10.55, 22.24], [-11.93, 11.24, 22.24], [-14.35, 7.92, 22.24], [1.23, 4.48, 24.29], [1.43, 7.03, 24.42], [-1.13, 3.52, 24.42], [-10.98, 8.0, 24.54], [-14.47, 10.55, 26.59], [-2.26, 7.03, 26.59], [-14.5, 7.72, 26.59], [-11.79, 11.44, 26.59], [-10.95, 7.94, 28.66], [-1.12, 3.49, 28.73], [1.33, 7.08, 28.86], [1.2, 4.52, 28.78], [-16.28, 6.97, 30.13], [-14.28, 10.71, 30.71], [-11.76, 11.33, 30.65], [-14.05, 8.13, 31.19], [1.68, 4.8, 32.74], [-10.89, 10.86, 32.93], [-5.31, 7.64, 7.73], [-0.83, 1.07, 6.92], [-4.29, 3.44, 9.76], [-9.67, 7.03, 9.08], [0.28, 7.77, 9.35], [-1.89, 4.44, 8.88], [-1.25, 0.99, 11.22], [-8.66, 3.59, 11.23], [-5.83, 7.01, 11.44], [-6.18, 4.49, 11.51], [-9.65, 7.03, 13.54], [-4.82, 3.52, 13.54], [-2.29, 4.21, 13.54], [0.42, 7.92, 13.54], [-6.15, 4.48, 15.59], [-5.95, 7.03, 15.72], [-3.39, 10.55, 15.72], [-1.33, 0.97, 15.84], [-4.82, 3.52, 17.89], [-9.65, 7.03, 17.89], [0.28, 7.72, 17.89], [-2.14, 4.41, 17.89], [-1.33, 0.97, 19.94], [-3.39, 10.55, 20.07], [-5.95, 7.03, 20.07], [-6.15, 4.48, 20.19], [-9.65, 7.03, 22.24], [-4.82, 3.52, 22.24], [-2.29, 4.21, 22.24], [0.42, 7.92, 22.24], [-6.15, 4.48, 24.29], [-5.95, 7.03, 24.42], [-3.39, 10.55, 24.42], [-1.33, 0.97, 24.54], [-4.82, 3.52, 26.59], [-9.65, 7.03, 26.59], [0.28, 7.72, 26.59], [-2.14, 4.41, 26.59], [-1.37, 0.97, 28.65], [-8.57, 3.64, 28.91], [-5.99, 7.09, 28.84], [-6.14, 4.5, 28.96], [-2.28, 7.18, 31.13], [-4.89, 3.51, 31.11], [-2.32, 4.29, 30.86], [0.5, 7.94, 31.12], [-6.0, 3.98, 33.42], [-0.83, 4.95, 32.71], [-1.24, 6.69, 56.99], [-0.0, 3.64, 56.24], [-4.25, 5.31, 56.28], [-7.04, 4.68, 55.07], [-2.76, 2.87, 55.0], [-0.59, 8.79, 54.21], [3.7, 7.08, 54.16], [0.71, 5.48, 53.24], [-3.63, 7.26, 53.28], [-15.11, 9.25, 52.14], [-2.34, 4.0, 52.12], [-5.25, 2.92, 51.17], [-1.0, 1.16, 51.17], [1.24, 7.22, 50.17], [-3.02, 8.98, 50.17], [2.52, 3.93, 49.22], [-1.74, 5.69, 49.22], [-4.73, 4.15, 48.27], [-0.47, 2.39, 48.27], [-3.36, 1.42, 47.27], [-7.62, 3.18, 47.27], [3.14, 5.73, 46.27], [-1.12, 7.48, 46.27], [-4.11, 5.95, 45.32], [0.15, 4.19, 45.32], [-2.84, 2.65, 44.37], [-7.09, 4.41, 44.37], [3.66, 6.96, 43.37], [-0.6, 8.72, 43.37], [-3.48, 7.75, 42.36], [0.78, 5.99, 42.36], [-2.21, 4.45, 41.42], [-14.99, 9.73, 41.42], [-0.94, 1.16, 40.47], [-5.2, 2.92, 40.47], [-2.96, 8.98, 39.47], [1.3, 7.22, 39.47], [-1.56, 6.43, 38.41], [2.62, 4.38, 38.56], [-0.31, 2.7, 37.59], [-4.3, 4.77, 36.84], [-7.68, 3.39, 36.67], [1.9, 8.26, 36.39], [-1.09, 7.98, 35.43], [2.94, 5.3, 35.67], [-0.61, 4.95, 35.21], [-3.73, 7.47, 33.64], [-1.45, 1.82, 33.4], [-9.76, 10.2, 56.99], [-8.52, 7.15, 56.24], [-12.76, 8.83, 56.28], [-15.56, 8.2, 55.07], [-11.28, 6.39, 55.0], [-9.11, 12.3, 54.21], [-4.81, 10.6, 54.16], [-7.81, 8.99, 53.24], [-12.15, 10.78, 53.28], [-6.59, 5.73, 52.14], [-10.86, 7.51, 52.12], [-13.77, 6.44, 51.17], [-9.51, 4.68, 51.17], [-7.27, 10.74, 50.17], [-11.53, 12.5, 50.17], [-6.0, 7.45, 49.22], [-10.26, 9.2, 49.22], [-13.25, 7.67, 48.27], [-8.99, 5.91, 48.27], [-11.88, 4.94, 47.27], [-16.13, 6.7, 47.27], [-5.38, 9.24, 46.27], [-9.64, 11.0, 46.27], [-12.62, 9.47, 45.32], [-8.36, 7.71, 45.32], [-11.35, 6.17, 44.37], [-15.61, 7.93, 44.37], [-4.86, 10.48, 43.37], [-9.11, 12.23, 43.37], [-12.0, 11.26, 42.36], [-7.74, 9.5, 42.36], [-10.73, 7.97, 41.42], [-6.47, 6.21, 41.42], [-9.46, 4.67, 40.47], [-13.72, 6.43, 40.47], [-11.48, 12.49, 39.47], [-7.22, 10.74, 39.47], [-10.11, 9.75, 38.61], [-5.79, 7.98, 38.45], [-8.83, 6.52, 37.6], [-13.18, 8.11, 37.48], [-11.2, 13.54, 36.4], [-11.8, 4.98, 36.6], [-9.53, 10.79, 35.7], [-5.41, 9.31, 35.71], [-8.08, 8.22, 34.77], [-12.35, 9.85, 34.67], [-10.97, 6.84, 33.59]], "largest_force_eV_per_A": 0.027}, "notes_on_the_results": {"warnings": ["Cu₂CdGeTe₄'s bare levels, and so the dipole, are those of its partly filled plane, and may be far from a real surface's. So may the line-up, where the crystals hardly bond.", "KNdTe₂'s bare levels, and so the dipole, are those of its partly filled plane, and may be far from a real surface's. So may the line-up, where the crystals hardly bond.", "The joined cell has rearranged, moving an atom of Cu in Cu₂CdGeTe₄ by 1.5 Å and an atom of K in KNdTe₂ by 1.9 Å, and another search could end elsewhere.", "The crystals have begun to react or mix, and the values include that. These atoms have lost at least half of their shortest bonds to their own crystal, and are bonded to the other: 1 Te of KNdTe₂ (from K to Cu)."]}, "run_times": ["structure search with the learned potential PET-MAD and D3 (240 atoms): 412 s on 16 vCPUs (AMD EPYC).", "r²SCAN+rVV10 potentials and edges of a bulk crystal in our DFT code, 2 runs (4 to 8 atoms): 5 to 7 s each on 16 vCPUs (AMD EPYC).", "HSE06 band edges of a bulk crystal in our DFT code (8 atoms): 37 s on 16 vCPUs (AMD EPYC).", "HSE06 band edges of a bulk crystal in our DFT code (4 atoms): 37 s on 16 vCPUs (AMD EPYC).", "r²SCAN+rVV10 relaxation of a slab in our DFT code (240 atoms): 2,118 s on 60 vCPUs (Intel Xeon).", "r²SCAN+rVV10 single point of a slab in our DFT code (240 atoms): 1,494 s on 60 vCPUs (Intel Xeon).", "r²SCAN+rVV10 relaxation of a slab in our DFT code, 2 runs (96 to 144 atoms): 325 to 489 s each on 16 vCPUs (Intel Xeon).", "r²SCAN+rVV10 single point of a slab in our DFT code, 2 runs (96 to 144 atoms): 335 to 376 s each on 16 vCPUs (Intel Xeon).", "r²SCAN+rVV10 relaxation of a slab in our DFT code, with no result as it stopped with an error, 2 runs: 663 to 796 s each on 16 vCPUs (Intel Xeon)."]}